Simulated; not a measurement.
{"property": "how strain changes a point defect's energies", "host": "bixbyite Y2O3", "formula": "Y2O3", "defect": "a vacancy of Y paired with an interstitial H", "symbol": "v_Y–H_i", "method": "Plane-wave PAW DFT, in a supercell of 160 sites with one k-point away from Γ, Gaussian smearing of 0.01 eV and no symmetry, at 0 K and without vibrations, dispersion or spin–orbit coupling. Each charge starts from its own lowest site, structure and spin, which a search of many sites, rebonded shapes and random moves had found in r²SCAN and HSE06, without strain and with an older build. HSE06 relaxed the atoms to 0.005 eV/Å without strain, and to 0.01 at each strain of the series. DD-r²SCAN and r²SCAN each moved the atoms again, without strain. Each method has its own lattice and elastic constants, and its cutoff's middle is 510 eV in HSE06, 570 eV in DD-r²SCAN and 570 eV in r²SCAN. DD-r²SCAN is a dielectric-dependent global hybrid on r²SCAN, whose 26.7% of exact exchange is the inverse of r²SCAN's optical permittivity. Each relaxed cell was searched for lower electronic states. A strained one starts from the unstrained structure and magnetic order, so another form may come lower under strain. Dipoles come from the stress less the perfect supercell's, averaged over the defect's own symmetry. Charged formation energies have Kumagai and Oba's correction, with r²SCAN's static permittivity and its slope in the strain. Their dipoles take the band edge's own slope, in place of the program's estimated offset.", "known_error": "Against measurements, and as a share of their mean size, HSE06 missed the volumes of 12 dopants in Si, Ge, GaAs and diamond by 20% on average, the pressure shifts of 16 levels in Si, Ge, GaAs and InP by 19%, and the traceless dipoles of 6 defects in Si and diamond by 26%, with every clear sign right. Most of those levels' shifts are largely the band's own. No other host was checked, and so no oxide or nitride.", "definitions": "Strain and stress are positive in tension. The conventional cell's a lies along x and its b in the plane of x and y, and tensors are listed as xx, yy, zz, yz, xz and xy. The elastic dipole is minus the formation energy's slope in the strain, with the atoms' chemical potentials fixed. The relaxation volume is that energy's slope in the pressure, where 1 Å³ is 6.24 meV/GPa. It's the crystal's change of volume at a fixed number of sites. An atom's listed neighbours are only its nearest, and may leave out bonds that are over about a tenth longer. So these volumes and the series leave out the new site that a vacancy's atom may take elsewhere, which its formation volume and enthalpy would include. A charged defect's values depend on where its electrons go, and have the Fermi level tied to the valence band's top unless they name the conduction band. Where a strain splits either edge, dipoles and slopes take its mean, while the series takes the highest valence state and the lowest conduction one. Under biaxial strain the crystal is a film on the named plane with a free face, and under uniaxial stress a bar along the named direction with free sides, both by linear elasticity. Slopes are for the printed orientation under each equivalent plane or direction. The series takes at each sign the one that lowers the energy most, as if the defect could turn. The values hold only for the printed form and its copies under the host's symmetry. Any form on an unlike site or along an unlike bond wasn't strained, though it can lie close in energy and have slopes of the other sign.", "notes": ["By the search it can also take the charge -4, +1 and +2, at which it wasn't strained."], "host_crystal": {"space_group": "Ia-3", "a_b_c_Å": {"HSE06": [10.587, 10.587, 10.587], "DD-r²SCAN": [10.566, 10.566, 10.566], "r²SCAN": [10.609, 10.609, 10.609]}, "volume_per_atom_Å3": {"HSE06": 14.83, "DD-r²SCAN": 14.75, "r²SCAN": 14.93}, "bulk_modulus_GPa": {"HSE06": 149, "DD-r²SCAN": 156, "r²SCAN": 149}, "elastic_constants_in_HSE06_GPa": {"C11": 226, "C12": 110, "C44": 76}, "band_gap_eV": {"HSE06": 5.69, "DD-r²SCAN": 6.87, "r²SCAN": 4.67}, "gap_under_pressure_meV_per_GPa": {"HSE06": 28.9, "DD-r²SCAN": 29.2, "r²SCAN": 27.2}, "dipole_to_add_per_unit_charge_for_the_conduction_band_in_HSE06_eV": [4.3, 4.3, 4.3, 0.0, 0.0, 0.0]}, "states": [{"charge": -2, "net_spin_μB": 0, "structure_in_HSE06": {"point_group_within_0.1_Å": "1", "in_words": "One H lies between the sites, with 1 O at 0.97 Å. A site of Y, which in the perfect crystal has 6 neighbours at a mean 2.28 Å, is empty, with 1 O at 2.20 Å, 1 O at 2.37 Å and 4 O at 2.60 to 2.64 Å from its middle. The host's other largest moves are O by 0.35 Å, O by 0.35 Å, O by 0.31 Å and O by 0.31 Å.", "nearest_atoms_Å": ["H 0.61 -0.22 -0.21", "O 1.02 -0.88 -0.78", "O 1.11 1.43 1.30", "O -1.61 -1.64 1.74", "O -1.61 2.06 -1.34", "O -2.02 -1.21 -1.49", "O -2.05 1.65 1.90"]}, "Bader_charges_and_volumes_in_HSE06": "H +0.62 e and 2.9 Å³; the perfect host's O -1.49 e and 16.2 Å³; the perfect host's Y +2.23 e and 12.8 Å³", "elastic_dipole_eV": {"HSE06": [8.5, 5.1, 7.0, -3.0, 0.7, 1.0], "DD-r²SCAN": [8.4, 4.9, 6.8, -3.3, 0.8, 1.1], "r²SCAN": [7.8, 4.5, 6.3, -3.2, 0.7, 1.0]}, "relaxation_volume_Å3": {"HSE06": 7.4, "DD-r²SCAN": 6.9, "r²SCAN": 6.6}, "relaxation_volume_with_the_Fermi_level_at_the_conduction_band_Å3": {"HSE06": -1.9, "DD-r²SCAN": -2.5, "r²SCAN": -2.1}, "slopes_of_the_formation_energy": {"meV_per_%_of_biaxial_strain": {"(0 0 1)": {"HSE06": -68, "DD-r²SCAN": -64, "r²SCAN": -59}, "(0 1 0)": {"HSE06": -105, "DD-r²SCAN": -103, "r²SCAN": -96}, "(1 0 0)": {"HSE06": -38, "DD-r²SCAN": -34, "r²SCAN": -30}}, "meV_per_%_of_strain_under_uniaxial_stress": {"[1 1 0]": {"HSE06": -39, "DD-r²SCAN": -39, "r²SCAN": -35}, "[1 -1 0]": {"HSE06": -16, "DD-r²SCAN": -13, "r²SCAN": -12}, "[1 0 -1]": {"HSE06": -34, "DD-r²SCAN": -33, "r²SCAN": -30}, "[1 0 1]": {"HSE06": -50, "DD-r²SCAN": -51, "r²SCAN": -47}, "[0 1 -1]": {"HSE06": -52, "DD-r²SCAN": -53, "r²SCAN": -50}, "[0 1 1]": {"HSE06": 21, "DD-r²SCAN": 26, "r²SCAN": 26}}}}], "agreement_of_the_methods": "Each of the defect's volumes and slopes has 3 methods. Of the 11 that aren't close to zero, they agree on every sign, and their range is a median 12% of the largest size.", "series_in_HSE06": {"hydrostatic_pressure": {"volume_change_%": [-1.5, 0.0, 1.5], "pressure_GPa": [2.31, 0.0, -2.16], "band_gap_eV": [5.75, 5.685, 5.621], "charge_-2": {"change_in_formation_energy_meV": [96, 0, -112], "mean_distance_from_H_to_its_1_nearest_O_Å": [0.971, 0.969, 0.968], "mean_distance_from_an_empty_site_of_Y_to_its_neighbours_Å": [2.483, 2.509, 2.535]}}, "biaxial_strain_on_(0 0 1)_unless_another_is_named": {"strain_%": [-2.0, -1.0, 0.0, 1.0, 2.0], "stress_GPa": [-4.82, -2.34, 0.0, 2.22, 4.31], "volume_change_per_unit_strain": 1.02, "band_gap_eV": [5.732, 5.714, 5.685, 5.617, 5.537], "rise_of_the_valence_top_beyond_its_mean_slope_meV": [33, 13, 0, 23, 56], "charge_-2": {"plane": ["(1 0 0)", "(1 0 0)", null, "(0 1 0)", "(0 1 0)"], "change_in_formation_energy_meV": [-50, -3, 0, -162, -368], "mean_distance_from_H_to_its_1_nearest_O_Å": [0.978, 0.973, 0.969, 0.97, 0.97], "mean_distance_from_an_empty_site_of_Y_to_its_neighbours_Å": [2.479, 2.493, 2.509, 2.529, 2.549]}}, "uniaxial_stress_along_[1 1 0]_unless_another_is_named": {"strain_%": [-1.0, 0.0, 1.0], "stress_GPa": [-1.86, 0.0, 1.8], "volume_change_per_unit_strain": 0.41, "band_gap_eV": [5.696, 5.685, 5.658], "rise_of_the_valence_top_beyond_its_mean_slope_meV": [5, 0, 8], "charge_-2": {"direction": ["[0 1 1]", null, "[0 1 -1]"], "change_in_formation_energy_meV": [-40, 0, -71], "mean_distance_from_H_to_its_1_nearest_O_Å": [0.972, 0.969, 0.97], "mean_distance_from_an_empty_site_of_Y_to_its_neighbours_Å": [2.501, 2.509, 2.514]}}}, "run_times": ["HSE06 relaxation and search for lower states of the perfect supercell, in the DFT code (160 atoms): 39 s on one H200.", "HSE06 relaxation and search for lower states, in the DFT code (160 atoms): 42 s on one H200.", "HSE06 relaxations and searches for lower states under strain of the perfect supercell, in the DFT code, 3 runs (160 atoms): 62 to 134 s each on one H200.", "HSE06 relaxations and searches for lower states under strain of the perfect supercell, in the DFT code, 2 runs (160 atoms): 76 to 123 s each on one H100.", "HSE06 relaxations and searches for lower states under strain, in the DFT code (160 atoms): 266 s on one H200.", "DD-r²SCAN relaxation and search for lower states of the perfect supercell, in the DFT code (160 atoms): 51 s on one H200.", "DD-r²SCAN relaxation and search for lower states, in the DFT code (160 atoms): 52 s on one H200.", "r²SCAN relaxation and search for lower states of the perfect supercell, in the DFT code (160 atoms): 117 s on 16 vCPUs (AMD EPYC).", "r²SCAN relaxation and search for lower states, in the DFT code (160 atoms): 218 s on 16 vCPUs (AMD EPYC)."]}